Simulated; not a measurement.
{"material": "Pnnm InS(010) on I4/mmm Cs₂HgO₂(101)", "family": "junctions of semiconductors and insulators", "design": {"substrate": "Cs2HgO2", "film": "InS", "fit": 1}, "method": "One abrupt interface between two stoichiometric slabs in vacuum, at 0 K, with the film strained to the substrate. Indices are on the axes of each space group's standard setting. Each crystal was relaxed beforehand in r²SCAN+rVV10 in VASP. The learned potential PET-MAD ranked its faces and endings, and with D3 chose the arrangement, and but for magnetic metals and some other magnets set the film's thinning and inner displacements and each slab's far face, which DFT holds as they are. r²SCAN+rVV10 in our DFT code (PAW, 480 eV, dipole correction) relaxed up to 6 Å on each side of the interface, and the same atoms of each slab alone, for up to three pairs of endings. The values are those of the pair with the highest work of separation less the cost of its two cuts, which is the potential's less what the bare slabs gain in DFT. Band edges are those of the unstrained bulk crystals in HSE06, plus any spin–orbit shift from r²SCAN in VASP, lined up by the atoms' potentials in each slab's middle, and followed to the interface along any field there.", "check_against_measurements": {"summary": "The valence offsets were compared with published measurements on 103 pairs, whatever face was measured, and the conduction offsets on 40, many of them derived from measured gaps. They were 0.91 and 0.93 eV off (root mean square). Half of the valence offsets were within 0.38 eV, but 19 missed by over 1 eV, and the worst by 3.9 eV. Sorted afterwards, those with a face that is said to be made neutral by a partly filled plane, or with a warning of a field, did no better than predicting no change, and those with a gap of over 6 eV were about 1.2 eV off. The work and the dipole are unchecked. About a fifth of the library was added after this comparison: most of its magnets, ordered alloys and semimetals, every crystal of over 24 atoms, and those with Pr, Nd or a noble gas.", "properties": {"valence offset": {"bar": "missed, with a mean error in a change of 0.92 eV, against a bar of 0.35 and 1.76 for predicting no change", "least_change_taken_as_resolved": "0.95 eV"}, "conduction offset": {"bar": "missed, with a mean error in a change of 0.70 eV, against a bar of 0.35 and 1.42 for predicting no change", "least_change_taken_as_resolved": "0.95 eV"}}}, "known_limit": "Our DFT code often warns that a k-mesh, which is shifted off Γ, lacks the crystal's symmetry. For 107 bulk crystals with that warning, the HSE06 gaps were within 0.1 eV of VASP's. Its effect on the slabs is untested.", "warnings": ["Nothing tests how far the two crystals would react in time, or whether this interface could be grown. Other faces, endings or oxygen contents can give very different values."], "caution": "Some of these results are doubtful; see the notes after them.", "substrate": {"formula": "Cs2HgO2", "space_group": "I4/mmm", "lattice_lengths_A": [4.358, 4.358, 14.579], "face": "(101)", "cells_in_the_ending": 1, "outer_planes_before_relaxing": "Cs, O at 0.8 Å, Hg at 1.4 Å, O at 2.0 Å", "on_the_relaxed_bare_face": "each element's outermost atom lies at a depth of 0.0 Å for Cs, 1.0 Å for O and 1.3 Å for Hg", "hse06_gap_eV": 3.41, "r2scan_rvv10_gap_without_spin_orbit_coupling_eV": 2.44, "spin_orbit_coupling_included": true, "bare_ionisation_energy_eV": 3.88, "bare_electron_affinity_eV": 0.47}, "film": {"formula": "InS", "space_group": "Pnnm", "lattice_lengths_A": [4.488, 10.7, 3.954], "face": "(010)", "cells_in_the_ending": 1, "outer_planes_before_relaxing": "S, In at 0.4 Å, In at 2.9 Å", "on_the_relaxed_bare_face": "each element's outermost atom lies at a depth of 0.0 Å for S and 1.4 Å for In", "note": "The lattice lengths are the unstrained crystal's, and the bare levels the strained film's.", "hse06_gap_eV": 1.89, "r2scan_rvv10_gap_without_spin_orbit_coupling_eV": 1.48, "spin_orbit_coupling_included": true, "bare_ionisation_energy_eV": 6.86, "bare_electron_affinity_eV": 4.98}, "fit": "4 cells of InS(010) on 2 of Cs₂HgO₂(101), with [100] along [010], in 66.3 Å² and 130 atoms; the film is strained by −2.9% and −3.8% in the plane and +2.1% along its normal", "values": {"valence_offset_eV": -0.77, "conduction_offset_eV": -2.29, "work_of_separation_J_per_m2": 0.28, "shortest_distance_across_A": 3.58, "interface_dipole_eV": 2.21, "alignment": "staggered (type II), with the lower conduction edge in InS and the higher valence edge in Cs₂HgO₂"}, "standard_errors": {}, "definitions": {"valence_offset_eV": "The film's valence edge less the substrate's.", "conduction_offset_eV": "The film's conduction edge less the substrate's.", "work_of_separation_J_per_m2": "The energy to part the interface into two relaxed slabs, with the film still strained.", "shortest_distance_across_A": "The shortest distance between an atom of the substrate and one of the film.", "interface_dipole_eV": "How far joining raises the film's levels against the substrate's, from where a common vacuum level puts them."}, "search": ["the learned potential PET-MAD, with D3's dispersion, relaxed 32 placings, and has a work of separation of 0.36 J/m² for this one", "Cs₂HgO₂ ends, before relaxing and in one cell of its face, in Cs, O at 0.8 Å, Hg at 1.4 Å, O at 2.0 Å", "InS ends, before relaxing and in one cell of its face, in S, In at 0.4 Å, In at 2.9 Å"], "other_endings": [], "bonding": "shortest distance across 3.58 Å (S–Cs, the film's atom first); contacts within 1.17 times their covalent radii and 0.7 Å of both atoms' shortest: S–Cs 7.5 per nm² at 3.58–4.02 Å, In–Cs 1.5 per nm² at 4.09 Å", "structure": {"cell_A": [[4.358, 0.0, 0.0], [0.0, 15.217, 0.0], [0.0, 0.0, 64.0]], "symbols": "Cs O Hg O Cs Cs O Hg O Cs Cs O Hg O Cs Cs O Hg O Cs Cs O Hg O Cs Cs O Hg O Cs Cs O Hg O Cs Cs O Hg O Cs Cs O Hg O Cs Cs O Hg O Cs S In In S S In In S S In In S S In In S S In In S S In In S S In In S S In In S S In In S S In In S S In In S S In In S S In In S S In In S S In In S S In In S S In In S S In In S S In In S S In In S", "substrate_atoms": 50, "positions_from_the_learned_potential_A": [[0.0, 0.51, 7.77], [0.0, 3.07, 8.8], [4.36, 5.0, 9.07], [4.35, 6.95, 9.42], [2.17, 2.13, 10.59], [2.18, 6.69, 11.88], [4.36, 1.84, 12.77], [0.0, 3.74, 13.34], [0.0, 5.64, 13.91], [2.18, 0.82, 14.74], [2.18, 5.42, 16.12], [4.36, 0.6, 16.95], [0.0, 2.5, 17.52], [0.0, 4.4, 18.09], [0.0, 7.18, 18.92], [2.18, 4.17, 20.29], [2.18, 6.96, 21.12], [0.0, 1.25, 21.69], [4.35, 3.15, 22.16], [4.34, 5.9, 23.19], [2.16, 2.84, 24.48], [2.14, 5.68, 25.4], [0.04, 15.15, 25.93], [4.35, 1.87, 26.13], [4.3, 4.56, 27.19], [2.18, 8.12, 7.77], [2.18, 10.68, 8.8], [2.18, 12.61, 9.07], [2.17, 14.56, 9.42], [4.35, 9.74, 10.59], [4.36, 14.29, 11.88], [2.18, 9.45, 12.77], [2.18, 11.35, 13.34], [2.18, 13.25, 13.91], [0.0, 8.43, 14.74], [4.36, 13.02, 16.12], [2.18, 8.2, 16.95], [2.18, 10.1, 17.52], [2.18, 12.0, 18.09], [2.18, 14.79, 18.92], [4.36, 11.78, 20.29], [4.36, 14.56, 21.12], [2.18, 8.86, 21.69], [2.18, 10.75, 22.17], [2.2, 13.49, 23.24], [0.02, 10.47, 24.52], [0.09, 13.21, 25.58], [2.16, 7.6, 25.87], [2.19, 9.52, 26.19], [2.31, 12.07, 27.41], [4.09, 10.26, 56.23], [2.91, 12.17, 55.27], [1.66, 12.15, 52.8], [0.0, 10.25, 52.45], [2.18, 12.16, 50.32], [3.84, 10.25, 49.95], [0.44, 10.18, 47.35], [2.1, 12.08, 46.97], [4.28, 10.18, 44.86], [2.62, 12.08, 44.49], [1.66, 12.15, 41.88], [4.36, 10.25, 41.51], [2.18, 12.16, 39.4], [3.84, 10.25, 39.03], [0.44, 10.18, 36.42], [2.1, 12.08, 36.05], [4.28, 10.2, 33.91], [2.59, 12.06, 33.6], [1.02, 12.04, 31.29], [0.15, 9.98, 30.14], [4.09, 6.46, 56.23], [2.91, 8.36, 55.27], [1.66, 8.35, 52.8], [0.0, 6.45, 52.45], [2.18, 8.35, 50.32], [3.84, 6.45, 49.95], [0.44, 6.38, 47.35], [2.1, 8.28, 46.97], [4.28, 6.37, 44.86], [2.62, 8.28, 44.49], [1.66, 8.35, 41.88], [4.36, 6.45, 41.51], [2.18, 8.35, 39.4], [3.84, 6.45, 39.03], [0.44, 6.38, 36.42], [2.1, 8.28, 36.05], [4.34, 6.4, 33.89], [2.61, 8.26, 33.57], [2.04, 8.43, 30.85], [2.04, 6.38, 29.49], [4.09, 2.66, 56.23], [2.91, 4.56, 55.27], [1.66, 4.54, 52.8], [0.0, 2.64, 52.45], [2.18, 4.55, 50.32], [3.84, 2.64, 49.95], [0.44, 2.58, 47.35], [2.1, 4.48, 46.97], [4.28, 2.57, 44.86], [2.62, 4.47, 44.49], [1.66, 4.55, 41.88], [4.36, 2.64, 41.51], [2.18, 4.55, 39.4], [3.84, 2.64, 39.03], [0.44, 2.58, 36.42], [2.1, 4.48, 36.05], [4.3, 2.54, 33.92], [2.68, 4.49, 33.61], [1.91, 4.45, 30.99], [0.19, 2.8, 30.23], [4.09, 14.07, 56.23], [2.91, 0.76, 55.27], [1.66, 0.74, 52.8], [0.0, 14.06, 52.45], [2.18, 0.74, 50.32], [3.84, 14.06, 49.95], [0.44, 13.99, 47.35], [2.1, 0.67, 46.97], [4.28, 13.98, 44.86], [2.62, 0.67, 44.49], [1.66, 0.74, 41.88], [4.36, 14.06, 41.51], [2.18, 0.74, 39.4], [3.84, 14.06, 39.03], [0.44, 13.99, 36.42], [2.1, 0.67, 36.05], [4.22, 13.99, 33.88], [2.57, 0.7, 33.58], [1.22, 0.71, 31.1], [0.12, 13.98, 30.07]], "relaxed_positions_A": [[0.0, 0.51, 7.77], [0.0, 3.07, 8.8], [4.36, 5.0, 9.07], [4.35, 6.95, 9.42], [2.17, 2.13, 10.59], [2.18, 6.69, 11.88], [4.36, 1.84, 12.77], [0.0, 3.74, 13.34], [0.0, 5.64, 13.91], [2.18, 0.82, 14.74], [2.18, 5.42, 16.12], [4.36, 0.6, 16.95], [0.0, 2.5, 17.52], [0.0, 4.4, 18.09], [0.0, 7.18, 18.92], [2.18, 4.17, 20.29], [2.18, 6.96, 21.12], [0.0, 1.25, 21.69], [4.36, 3.14, 22.19], [4.35, 5.92, 23.13], [2.17, 2.85, 24.42], [2.15, 5.68, 25.38], [0.03, 15.15, 25.88], [4.35, 1.86, 26.1], [4.32, 4.57, 27.1], [2.18, 8.12, 7.77], [2.18, 10.68, 8.8], [2.18, 12.61, 9.07], [2.17, 14.56, 9.42], [4.35, 9.74, 10.59], [4.36, 14.29, 11.88], [2.18, 9.45, 12.77], [2.18, 11.35, 13.34], [2.18, 13.25, 13.91], [0.0, 8.43, 14.74], [4.36, 13.02, 16.12], [2.18, 8.2, 16.95], [2.18, 10.1, 17.52], [2.18, 12.0, 18.09], [2.18, 14.79, 18.92], [4.36, 11.78, 20.29], [4.36, 14.56, 21.12], [2.18, 8.86, 21.69], [2.18, 10.75, 22.21], [2.2, 13.5, 23.18], [0.02, 10.46, 24.48], [0.07, 13.2, 25.56], [2.17, 7.6, 25.85], [2.2, 9.51, 26.22], [2.27, 12.09, 27.33], [4.08, 10.28, 56.22], [2.9, 12.18, 55.25], [1.65, 12.16, 52.78], [-0.01, 10.26, 52.43], [2.17, 12.17, 50.31], [3.83, 10.26, 49.93], [0.43, 10.2, 47.33], [2.09, 12.09, 46.95], [4.27, 10.19, 44.85], [2.61, 12.09, 44.47], [1.65, 12.17, 41.87], [4.35, 10.26, 41.5], [2.17, 12.17, 39.38], [3.83, 10.26, 39.01], [0.43, 10.2, 36.41], [2.09, 12.09, 36.03], [4.26, 10.21, 33.91], [2.56, 12.07, 33.57], [1.04, 12.01, 31.23], [0.18, 9.93, 30.1], [4.08, 6.47, 56.22], [2.9, 8.38, 55.25], [1.65, 8.36, 52.78], [-0.01, 6.46, 52.43], [2.17, 8.36, 50.31], [3.83, 6.46, 49.93], [0.43, 6.39, 47.33], [2.09, 8.29, 46.95], [4.27, 6.38, 44.85], [2.61, 8.29, 44.47], [1.65, 8.36, 41.87], [4.35, 6.46, 41.5], [2.17, 8.36, 39.38], [3.83, 6.46, 39.01], [0.43, 6.39, 36.41], [2.09, 8.29, 36.03], [4.32, 6.41, 33.9], [2.57, 8.27, 33.52], [2.15, 8.43, 30.76], [2.11, 6.36, 29.44], [4.08, 2.67, 56.22], [2.9, 4.57, 55.25], [1.65, 4.56, 52.78], [-0.01, 2.66, 52.43], [2.17, 4.56, 50.31], [3.83, 2.66, 49.93], [0.43, 2.59, 47.33], [2.09, 4.49, 46.95], [4.27, 2.58, 44.85], [2.61, 4.48, 44.47], [1.65, 4.56, 41.87], [4.35, 2.65, 41.5], [2.17, 4.56, 39.38], [3.83, 2.66, 39.01], [0.43, 2.59, 36.41], [2.09, 4.49, 36.03], [4.28, 2.55, 33.92], [2.64, 4.51, 33.58], [2.03, 4.4, 30.91], [0.15, 2.85, 30.23], [4.08, 14.08, 56.22], [2.9, 0.77, 55.25], [1.65, 0.75, 52.78], [-0.01, 14.07, 52.43], [2.17, 0.75, 50.31], [3.83, 14.07, 49.93], [0.43, 14.0, 47.33], [2.09, 0.68, 46.95], [4.27, 13.99, 44.85], [2.61, 0.68, 44.47], [1.65, 0.75, 41.87], [4.35, 14.07, 41.5], [2.17, 0.75, 39.38], [3.83, 14.07, 39.01], [0.43, 14.0, 36.41], [2.09, 0.68, 36.03], [4.22, 14.0, 33.88], [2.54, 0.72, 33.54], [1.13, 0.7, 31.11], [0.02, 13.95, 30.1]], "largest_force_eV_per_A": 0.027}, "notes_on_the_results": {"warnings": ["The joined cell has next to no gap in r²SCAN, so the offsets depend on how the states there are filled.", "The joined cell has rearranged, moving an atom of S in InS by 2.4 Å, and another search could end elsewhere.", "Alone, the slab of InS has rearranged, moving an atom of S by 1.6 Å. Its bare levels are that slab's, and the work is measured against it."]}, "run_times": ["structure search with the learned potential PET-MAD and D3 (130 atoms): 228 s on 16 vCPUs (AMD EPYC).", "r²SCAN+rVV10 potentials and edges of a bulk crystal in our DFT code, 2 runs (5 to 8 atoms): 7 to 10 s each on 16 vCPUs (AMD EPYC, Intel Xeon).", "HSE06 band edges of a bulk crystal in our DFT code, 2 runs (5 to 8 atoms): 8 to 11 s each on 16 vCPUs (AMD EPYC).", "r²SCAN+rVV10 relaxation of a slab in our DFT code, 3 runs (50 to 130 atoms): 127 to 1,332 s each on 16 vCPUs (Intel Xeon).", "r²SCAN+rVV10 single point of a slab in our DFT code, 3 runs (50 to 130 atoms): 57 to 291 s each on 16 vCPUs (Intel Xeon)."]}